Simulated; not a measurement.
{"formula": "La8P3Se5", "space_group": "R-3m", "property": "Bader charges", "method": {"name": "r²SCAN+rVV10, with Bader's analysis of the density", "program": "our DFT code", "known_error": "In our tests on over 100 crystals, our DFT code's and VASP's mean charges of an element differed by 0.01 e in the median, and by about 0.3 e at most, in perchlorates, where our DFT code's match a calculation with all the electrons."}, "notes": ["A Bader charge is not an oxidation state: in a salt it's usually smaller, and in an alloy it also counts how the atoms share the space.", "Our own script averages the atoms' charges, and gives any maximum of the density on a bond between two like atoms of a non-metal or metalloid to those atoms.", "Electrons between the atoms, as in an electride, count as an atom's unless the density has a maximum there."], "structure": {"cell": {"a": 8.543, "c": 21.23}, "sites": [["La", "6c", 0, 0, 0.2442], ["La", "18h", 0.1626, 0.8374, 0.0879], ["P", "9d", 0.5, 0, 0.5], ["Se", "3a", 0, 0, 0], ["Se", "3b", 0, 0, 0.5], ["Se", "9e", 0.5, 0, 0]], "relaxed_in": "r²SCAN+rVV10", "starting_structure": "a guess, made by putting other elements into another crystal's structure, and relaxing or resizing it with learned potentials"}, "values": {"mean_charges_e": {"La": 1.61, "P": -1.89, "Se": -1.45}, "mean_basin_volumes_Å3": {"La": 23.0, "P": 32.1, "Se": 33.4}}, "ground_state": {"method": "r²SCAN+rVV10", "program": "our DFT code", "energy_above_hull_meV_per_atom": 1, "magnetic_order": "none"}, "run_times": {"this_property": ["Our DFT code, r²SCAN+rVV10 single point with Bader charges (16 atoms, 6×6×6 k-mesh): 22 s on 16 vCPUs (AMD EPYC)."]}}